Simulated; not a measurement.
{"formula": "La3RhO7", "space_group": "Cmcm", "property": "orbital make-up of the electronic states", "method": {"name": "r²SCAN, with Löwdin's projections of the states", "program": "our DFT code", "known_error": "In our tests on 61 crystals, our DFT code and VASP agreed within 0.05 eV on a centre and 1 point on a share nine times in ten, but another choice of orbitals often changes a share by 10 to 60% of itself, and typically moves a centre by 0.1 eV, or by 0.3 for an early metal's d and 0.7 for a metal's p."}, "notes": ["Our DFT code projects the states on free atoms' orbitals, made orthogonal by Löwdin's method, and our own script averages over energy, so counts and shares are approximate.", "A shell's centre is the mean energy of the middle 80% of its filled states, over all its element's atoms, and its marks are the means around their 10% and 90% points. Its count includes its share of the bonds, so a formally empty shell has one too.", "What a shell has below the lowest energy that is counted, as in the 2s bands of N, O and F, is left out, so its count can be short.", "Energies are from the valence-band top, and states are counted down to −12 eV. A shell may have gaps between its marks, so its centre is a mean and needn't be a level. Weight in a distant band can pull a mark far out, and the centre too.", "The shares of the highest filled and the lowest empty state are means over any states that are degenerate with them. Those within 0.3 eV can differ, since a flatter band nearby can outweigh that state.", "The rest of the states lies in shells that aren't named, such as most elements' outer s, or in no orbital, as between the atoms. Most metals' empty p shells aren't projected on, so their neighbours' counts and shares take in part of that weight.", "The d shell of La is wide enough to take in part of the neighbours' states, so its weight in the filled states can be too high.", "The f shell of La is empty in the free atom, so its count is mixed in from other states, and its weight in the filled states depends much on the projection.", "The remaining notes are on the crystal's structure and ground state.", "r²SCAN can choose the wrong magnetic order, or give one to a crystal that really has none."], "caution": "The crystal's structure or ground state is in some doubt; see the notes after the results.", "values": {"filled_shells": {"La 5d": {"electrons_per_atom": 1.1, "centre_eV": -2.78, "lower_mark_eV": -4.7, "upper_mark_eV": -1.3}, "La 4f": {"electrons_per_atom": 0.2, "centre_eV": -1.8, "lower_mark_eV": -3.5, "upper_mark_eV": -0.9}, "Rh 4d": {"electrons_per_atom": 6.7, "centre_eV": -4.09, "lower_mark_eV": -5.9, "upper_mark_eV": -0.5}, "O 2p": {"electrons_per_atom": 4.7, "centre_eV": -2.42, "lower_mark_eV": -4.9, "upper_mark_eV": -1.0}}, "shares_within_0.3_eV_of_the_valence_band_top_percent": {"O 2p": 47, "Rh 4d": 44, "La 5d": 5, "La 4f": 1, "the rest": 3}, "shares_within_0.3_eV_of_the_conduction_band_bottom_percent": {"O 2p": 48, "Rh 4d": 44, "La 5d": 4, "La 4f": 1, "the rest": 3}, "shares_of_the_highest_filled_state_percent": {"O 2p": 48, "Rh 4d": 44, "La 5d": 3, "La 4f": 1, "the rest": 3}, "shares_of_the_lowest_empty_state_percent": {"O 2p": 51, "Rh 4d": 41, "La 5d": 5, "La 4f": 2, "the rest": 1}, "other_spins_edge_below_the_valence_band_top_eV": 0.35, "other_spins_edge_above_the_conduction_band_bottom_eV": 1.33, "top_and_bottom_have_opposite_spins": false}, "structure": {"cell": {"a": 11.258, "b": 7.385, "c": 7.602}, "sites": [["La", "4a", 0, 0, 0], ["La", "8g", 0.2175, 0.3219, 0.25], ["Rh", "4b", 0, 0.5, 0], ["O", "4c", 0, 0.4095, 0.25], ["O", "8g", 0.13, 0.0328, 0.25], ["O", "16h", 0.1247, 0.3202, 0.544]], "relaxed_in": "r²SCAN", "starting_structure": "a guess, made by putting other elements into another crystal's structure, and relaxing or resizing it with learned potentials"}, "ground_state": {"method": "r²SCAN", "program": "our DFT code", "energy_above_hull_meV_per_atom": 23, "magnetic_order": "ferromagnetic", "kind_of_order_is_decided_in_this_method": false}, "notes_on_the_results": {"notes": ["The remaining notes are on the crystal's structure and ground state.", "The magnetic order is undecided, since the lowest states are too close to rank with confidence.", "Without a U, the gap in r²SCAN of a compound with moments on an open d shell can be several times too narrow.", "The ground state leaves out spin–orbit coupling, which is strong on Rh, and can change or remove the moments, and with them the order and any gap."]}, "run_times": {"this_property": ["Our DFT code, r²SCAN single point with density of states (22 atoms, 180 k-points, 648-point k-mesh for the density of states, spin-polarised): 87 s on 16 vCPUs (AMD EPYC)."]}}